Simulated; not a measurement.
{"formula": "K2AlP2S7", "space_group": "C2/m", "property": "Bader charges", "method": {"name": "r²SCAN+rVV10, with Bader's analysis of the density", "program": "our DFT code", "known_error": "In our tests on over 100 crystals, our DFT code's and VASP's mean charges of an element differed by 0.01 e in the median, and by about 0.3 e at most, in perchlorates, where our DFT code's match a calculation with all the electrons."}, "notes": ["Sites are numbered by element in the order of the structure's list, and are given only where an element's atoms differ by 0.05 e or more.", "A Bader charge is not an oxidation state: in a salt it's usually smaller, and in an alloy it also counts how the atoms share the space.", "Our own script averages the atoms' charges, and gives any maximum of the density on a bond between two like atoms of a non-metal or metalloid to those atoms.", "The remaining notes are on the crystal's structure and ground state.", "The gap in r²SCAN+rVV10 is typically 20 to 30% too narrow, by our tests."], "structure": {"cell": {"a": 14.293, "b": 10.268, "c": 8.432, "beta": 110.07}, "sites": [["K", "8j", 0.1686, 0.2195, 0.66], ["Al", "4g", 0, 0.3158, 0], ["P", "4i", 0.0597, 0, 0.9419], ["P", "4i", 0.3924, 0, 0.6907], ["S", "4i", 0.0053, 0, 0.6922], ["S", "4i", 0.2687, 0, 0.4884], ["S", "4i", 0.3719, 0, 0.9266], ["S", "8j", 0.0268, 0.3328, 0.2925], ["S", "8j", 0.137, 0.1666, 0.0401]], "relaxed_in": "r²SCAN+rVV10", "starting_structure": "a guess, made by putting other elements into another crystal's structure, and relaxing or resizing it with learned potentials"}, "values": {"mean_charges_e": {"K": 0.85, "Al": 2.36, "P": 1.52, "S": -1.01}, "charges_of_unlike_sites_e": {"P1": 1.41, "P2": 1.62, "S1": -0.95, "S2": -0.95, "S3": -1.05, "S4": -1.04, "S5": -1.03}, "mean_basin_volumes_Å3": {"K": 21.7, "Al": 4.8, "P": 10.5, "S": 31.3}}, "ground_state": {"method": "r²SCAN+rVV10", "program": "our DFT code", "energy_above_hull_meV_per_atom": 0, "magnetic_order": "none"}, "run_times": {"this_property": ["Our DFT code, r²SCAN+rVV10 single point with Bader charges (24 atoms, 75 k-points): 16 s on 16 vCPUs (AMD EPYC)."]}}